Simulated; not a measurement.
{"material": "Pm-3m YZn(110) on I4₁/amd CaCrO₄(101)", "family": "metals on semiconductors and insulators", "design": {"substrate": "CaCrO4", "film": "YZn", "fit": 1}, "method": "One abrupt interface between two stoichiometric slabs in vacuum, at 0 K, with the film strained to the substrate. Indices are on the axes of each space group's standard setting. Each crystal was relaxed beforehand in r²SCAN+rVV10 in VASP. The learned potential PET-MAD ranked its faces and endings, and with D3 chose the arrangement, and but for magnetic metals and some other magnets set the film's thinning and inner displacements and each slab's far face, which DFT holds as they are. r²SCAN+rVV10 in our DFT code (PAW, 480 eV, dipole correction) relaxed up to 6 Å on each side of the interface, and the same atoms of each slab alone, for up to three pairs of endings. The values are those of the pair with the highest work of separation less the cost of its two cuts, which is the potential's less what the bare slabs gain in DFT. Band edges are those of the unstrained bulk crystals in HSE06, plus any spin–orbit shift from r²SCAN in VASP, lined up by the atoms' potentials in each slab's middle, and followed to the interface along any field there.", "check_against_measurements": {"summary": "The barriers were compared with published measurements on 249 pairs, whatever face was measured and with a pair's two barriers related by its measured gap, and were 0.45 eV off for electrons and 0.53 for holes (root mean square), with the largest misses on wide gaps. Their differences between two substrates under one metal beat predicting none, though for electrons only narrowly without the gaps of over 5 eV, but those between two metals on one substrate didn't: they were 0.44 eV off against 0.38, though 70% of those measured at 0.2 eV or more had the right sign. The works were compared with those of 62 pairs, mostly from liquid drops on ceramics or glass and then raised by 28% (the median by which the solid metals' calculated surface energies exceed their liquids' measured surface tensions), and were 0.76 J/m² too high on average, most of all on nitrides, SiC and diamond, and their differences were worse than predicting none (1.04 against 0.54 J/m²). The dipole is unchecked. Where two metals' barriers were calculated to differ by 0.65 eV or more, the measured difference was typically a third of that, so a ranking of metals is the calculation's, and may not hold in real contacts. The 25 electron barriers that were calculated at 0.6 eV or less, with 1.5 eV or more for holes, were 0.5 eV too low on average. About a fifth of the library was added after this comparison: most of its magnets, ordered alloys and semimetals, every crystal of over 24 atoms, and those with Pr, Nd or a noble gas. Eleven electron barriers with those metals, seven of them Cr's, were then 0.77 eV off, or 0.43 without Cr on BN, which was 2.2 eV too low. Three more were stopped unfinished.", "properties": {"electron barrier": {"bar": "missed, with an error in a change of substrate of 0.63 eV, against a bar of 0.40 and 1.31 for predicting no change", "least_change_taken_as_resolved": "0.65 eV"}, "hole barrier": {"bar": "missed, with an error in a change of substrate of 0.80 eV, against a bar of 0.40 and 1.71 for predicting no change", "least_change_taken_as_resolved": "0.8 eV"}}, "failed": {"a barrier's change between two metals on one substrate": "an error of 0.44 eV, against a bar of 0.40 and 0.38 for predicting no change", "work of separation": "an error in a change of 1.04 J/m², against a bar of 0.45 and 0.54 for predicting no change"}}, "known_limit": "Against measurements of liquid metals on crystals with a gap, this method's works of separation did worse than predicting no change. They are those of ideal, clean faces, and can be many times the measured ones, above all on diamond, SiC and nitrides. Our DFT code often warns that a k-mesh, which is shifted off Γ, lacks the crystal's symmetry. For 107 bulk crystals with that warning, the HSE06 gaps were within 0.1 eV of VASP's. Its effect on the slabs is untested.", "warnings": ["Nothing tests how far the two crystals would react in time, or whether this interface could be grown. Other faces, endings or oxygen contents can give very different values."], "caution": "Some of these results are doubtful; see the notes after them.", "substrate": {"formula": "CaCrO4", "space_group": "I4_1/amd", "lattice_lengths_A": [7.217, 7.217, 6.256], "face": "(101)", "cells_in_the_ending": 1, "outer_planes_before_relaxing": "O, CrO at 1.7 Å, O₂ at 2.4 Å, Ca at 2.8 Å", "on_the_relaxed_bare_face": "each element's outermost atom lies at a depth of 0.0 Å for O, 1.5 Å for Cr and 2.7 Å for Ca", "hse06_gap_eV": 3.56, "r2scan_rvv10_gap_without_spin_orbit_coupling_eV": 2.47, "spin_orbit_coupling_included": false, "bare_ionisation_energy_eV": 9.73, "bare_electron_affinity_eV": 6.17}, "film": {"formula": "YZn", "space_group": "Pm-3m", "lattice_lengths_A": [3.553, 3.553, 3.553], "face": "(110)", "cells_in_the_ending": 1, "outer_planes_before_relaxing": "YZn, YZn at 2.5 Å", "on_the_relaxed_bare_face": "each element's outermost atom lies at a depth of 0.0 Å for Y and 0.3 Å for Zn", "note": "The lattice lengths are the unstrained crystal's, and the bare levels the strained film's.", "bare_work_function_eV": 3.54}, "fit": "2 cells of YZn(110) on 1 of CaCrO₄(101), with [1-1-1] along [1-1-1], in 34.5 Å² and 68 atoms; the film is strained by +1.6% and −5.0% in the plane and +1.0% along its normal", "values": {"electron_barrier_eV": 0.2, "hole_barrier_eV": 3.36, "work_of_separation_J_per_m2": 3.53, "shortest_distance_across_A": 2.03, "interface_dipole_eV": -2.83}, "standard_errors": {"electron_barrier_eV": 0.2, "hole_barrier_eV": 0.2, "interface_dipole_eV": 0.2}, "definitions": {"electron_barrier_eV": "The substrate's conduction edge less the Fermi level.", "hole_barrier_eV": "The Fermi level less the substrate's valence edge.", "work_of_separation_J_per_m2": "The energy to part the interface into two relaxed slabs, with the film still strained.", "shortest_distance_across_A": "The shortest distance between an atom of the substrate and one of the film.", "interface_dipole_eV": "How far joining raises the film's levels against the substrate's, from where a common vacuum level puts them.", "standard_errors": "Rough allowances for tied endings, a field in a slab, charge in r²SCAN's bands or a semimetal's gap on the k-mesh. They aren't statistical, and leave out the method's own error."}, "search": ["the learned potential PET-MAD, with D3's dispersion, relaxed 32 placings of 2 pairs of endings, and has a work of separation of 3.55 J/m² for this one", "CaCrO₄ ends, before relaxing and in one cell of its face, in O, CrO at 1.7 Å, O₂ at 2.4 Å, Ca at 2.8 Å", "YZn ends, before relaxing and in one cell of its face, in YZn, YZn at 2.5 Å"], "other_endings": ["in the same DFT with CaCrO₄ ending in Ca, O₂ at 0.4 Å, O at 0.7 Å, CrO at 1.1 Å, which ranks 0.29 J/m² behind: electron barrier 0.10 eV, hole barrier 3.46 eV, dipole +0.19 eV and work of separation 3.18 J/m², with a bare ionisation energy of 6.81 eV for CaCrO₄ and Zn–O nearest across (its joined cell's furthest atom, of Ca, moved 2.71 Å; less sure, for charge in r²SCAN's own bands, a rearranged joined cell and a slab that may have changed form)"], "bonding": "shortest distance across 2.03 Å (Zn–O, the film's atom first); contacts within 1.17 times their covalent radii and 0.7 Å of both atoms' shortest: Zn–O 2.9 per nm² at 2.03 Å, Y–O 17.4 per nm² at 2.18–2.29 Å, Zn–Cr 2.9 per nm² at 2.37 Å", "structure": {"cell_A": [[5.986, 0.0, 0.0], [1.635, 5.758, 0.0], [0.0, 0.0, 44.8]], "symbols": "O Cr O O O Ca Ca O O O O Cr Cr O O O O Ca Ca O O O O Cr Cr O O O O Ca Ca O O O O Cr Cr O O O O Ca Ca O O O Cr O Y Zn Y Zn Y Zn Y Zn Y Zn Y Zn Y Zn Y Zn Y Zn Y Zn", "substrate_atoms": 48, "positions_from_the_learned_potential_A": [[6.49, 4.91, 6.76], [6.77, 5.12, 8.3], [0.44, 0.34, 8.49], [5.41, 5.76, 9.06], [1.04, 3.63, 9.06], [2.05, 1.55, 9.47], [5.25, 3.97, 10.69], [3.47, 5.5, 11.09], [6.24, 1.83, 11.09], [3.29, 2.49, 11.36], [6.85, 5.17, 11.77], [0.53, 0.4, 11.83], [3.53, 2.67, 12.98], [4.83, 3.65, 13.1], [0.81, 0.62, 13.42], [2.23, 3.33, 13.75], [3.81, 1.24, 13.75], [6.54, 4.94, 14.17], [1.91, 1.44, 15.35], [6.22, 3.06, 15.77], [4.64, 5.15, 15.77], [0.01, 0.01, 16.09], [3.59, 2.71, 16.44], [4.9, 3.71, 16.53], [0.28, 0.21, 17.71], [1.59, 1.2, 17.81], [5.17, 3.9, 18.15], [4.95, 0.86, 18.48], [2.17, 4.52, 18.48], [3.27, 2.47, 18.9], [6.26, 4.73, 20.08], [2.95, 0.59, 20.5], [1.37, 2.68, 20.5], [4.37, 3.3, 20.82], [0.32, 0.24, 21.08], [1.63, 1.23, 21.19], [4.58, 3.48, 22.44], [5.86, 4.49, 22.6], [1.82, 1.35, 22.84], [3.24, 4.06, 23.23], [4.83, 2.03, 23.22], [5.97, 0.01, 23.38], [2.91, 2.12, 24.64], [0.93, 3.11, 25.47], [4.11, 0.28, 25.75], [3.93, 3.09, 26.48], [6.98, 4.72, 26.04], [0.79, 0.16, 25.78], [4.17, 5.13, 38.04], [3.35, 2.25, 37.75], [4.44, 0.81, 35.39], [1.45, 0.81, 35.58], [4.17, 5.13, 32.91], [3.35, 2.25, 32.91], [4.17, 0.76, 30.31], [1.12, 1.15, 29.71], [4.09, 5.14, 27.09], [2.81, 2.53, 28.13], [6.35, 2.25, 38.04], [7.16, 5.13, 37.75], [2.27, 3.69, 35.39], [5.26, 3.69, 35.58], [6.35, 2.25, 32.91], [7.16, 5.13, 32.91], [2.41, 3.89, 30.57], [5.39, 3.47, 30.01], [5.66, 1.87, 26.85], [6.97, 4.64, 28.34]], "relaxed_positions_A": [[6.49, 4.91, 6.76], [6.77, 5.12, 8.3], [0.44, 0.34, 8.49], [5.41, 5.76, 9.06], [1.04, 3.63, 9.06], [2.05, 1.55, 9.47], [5.25, 3.97, 10.69], [3.47, 5.5, 11.09], [6.24, 1.83, 11.09], [3.29, 2.49, 11.36], [6.85, 5.17, 11.77], [0.53, 0.4, 11.83], [3.53, 2.67, 12.98], [4.83, 3.65, 13.1], [0.81, 0.62, 13.42], [2.23, 3.33, 13.75], [3.81, 1.24, 13.75], [6.54, 4.94, 14.17], [1.91, 1.44, 15.35], [6.22, 3.06, 15.77], [4.64, 5.15, 15.77], [0.01, 0.01, 16.09], [3.59, 2.71, 16.44], [4.9, 3.71, 16.53], [0.28, 0.21, 17.71], [1.59, 1.2, 17.81], [5.17, 3.9, 18.15], [4.95, 0.86, 18.48], [2.17, 4.52, 18.48], [3.27, 2.47, 18.9], [6.26, 4.73, 20.08], [2.95, 0.59, 20.5], [1.37, 2.68, 20.5], [4.37, 3.3, 20.82], [0.32, 0.23, 21.07], [1.63, 1.23, 21.2], [4.61, 3.46, 22.44], [5.92, 4.45, 22.56], [1.82, 1.36, 22.85], [3.29, 4.08, 23.26], [4.85, 2.01, 23.24], [6.01, -0.01, 23.34], [2.94, 2.16, 24.64], [1.07, 3.38, 25.53], [3.62, 0.01, 25.52], [4.03, 2.97, 26.54], [6.72, 5.0, 25.98], [0.58, 0.35, 25.85], [3.81, 5.04, 38.08], [2.99, 2.17, 37.8], [4.08, 0.72, 35.43], [1.09, 0.73, 35.62], [3.81, 5.04, 32.95], [2.99, 2.16, 32.95], [3.96, 0.71, 30.46], [0.89, 0.83, 29.88], [3.83, 5.07, 27.09], [3.12, 2.27, 28.21], [5.99, 2.16, 38.08], [6.8, 5.05, 37.8], [1.9, 3.6, 35.43], [4.9, 3.61, 35.62], [5.98, 2.16, 32.95], [6.8, 5.04, 32.95], [1.98, 3.65, 30.47], [5.0, 3.49, 29.9], [5.99, 2.19, 27.09], [6.73, 5.0, 28.35]], "largest_force_eV_per_A": 0.066}, "notes_on_the_results": {"warnings": ["The Fermi level has reached r²SCAN's own conduction band, whose carriers hold it back, so the barriers are less sure. The edges are read just behind the relaxed atoms.", "The joined cell has rearranged, moving an atom of O in CaCrO₄ by 3.0 Å, and another search could end elsewhere.", "The crystals have begun to react or mix, and the values include that. These atoms have lost at least half of their shortest bonds to their own crystal, and are bonded to the other: 1 O of CaCrO₄ (from Cr to Zn).", "In the joined cell, through much of the slab of YZn, some distances between neighbours have changed by about 0.4 Å beyond any strain, so it may no longer have the structure that is named."]}, "run_times": ["structure search with the learned potential PET-MAD and D3 (68 atoms): 229 s on 16 vCPUs (AMD EPYC).", "r²SCAN+rVV10 potentials and edges of a bulk crystal in our DFT code (12 atoms): 6 s on 16 vCPUs (Intel Xeon).", "HSE06 band edges of a bulk crystal in our DFT code (12 atoms): 11 s on 16 vCPUs (Intel Xeon).", "r²SCAN+rVV10 relaxation of a slab in our DFT code, 5 runs (20 to 68 atoms): 20 to 630 s each on 16 vCPUs (AMD EPYC, Intel Xeon).", "r²SCAN+rVV10 single point of a slab in our DFT code, 5 runs (20 to 68 atoms): 26 to 295 s each on 16 vCPUs (Intel Xeon)."]}